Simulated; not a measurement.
{"film": "amorphous In–Ga–Zn oxide (In:Ga:Zn = 4:2:3)", "defect": "one added F", "series": "Added F atoms in amorphous In–Ga–Zn oxide (In:Ga:Zn = 4:2:3), from site to site", "method": "Plane-wave PAW DFT in our DFT code, at the one k-point (¼, ¼, ¼) and at the film's own fixed lattice. r²SCAN found the structures, with the middle of a smooth cutoff at 330 eV in the searches and then at 540 eV. HSE06, DD-PBE0 and HISS are single points at those structures, at 510 eV. DD-PBE0 has 1/ε∞ = 0.267 of exact exchange, by the film's calculated ε∞, and HISS is a double range-separated hybrid. An even number of electrons was relaxed without spin, and then tested for a lower magnetic state in r²SCAN, but not in the hybrids. \"HSE06, relaxed\" is no single point, but has each structure converged again in HSE06. At each charge DFT relaxed starting structures about the site. Where a first round of those gave a form of the wanted sort, with an even number of electrons, a learned potential proposed more. The lowest form of that sort was taken, which needn't be the lowest in the cell. Where hops were searched, it then settled, step by step, into any lower minimum that it reaches with its charge kept, either over less than 0.2 eV or, if that minimum is no hop away, by a way no higher than its lowest hop. The film wasn't annealed about it. Only the ion F⁻ was searched, between the film's atoms or in the place of an O that it pushes out. The first starts lay within about 3.5 Å of the chosen O, and were followed wherever they relaxed to. A hop moves the defect by over 1.5 Å, or changes which anions are bonded to each other. It keeps its charge all the way, and in r²SCAN has a barrier back of at least 0.15 eV. Ways on which the charge leaves for a band weren't aimed at, and don't count. A move of under 2.5 Å counts only if the ion both loses a metal and gains one. Changing places with an O was hardly searched. A hop may only cross the void that it's in, and leaving that can take several times as much, so the lowest doesn't show how mobile it is. A hop's barrier is r²SCAN's highest saddle over the start, with no zero-point energy or correction for images. Where it has several, those within 0.1 eV of that one were tested too, and some lower ones, as where its prefactor is large. Its rate adds the waiting time over any of them that lengthens the wait by a quarter or more in some method. An untested one may still be the slowest. A rate is along that one way, and counts no time in any minimum but the start. A hop's end may fall further. A single hop may be undone, so these aren't the activation energies of diffusion. Climbing-image nudged elastic bands (NEBs) ran towards the likeliest neighbouring minima. A saddle was sought at each hump, and any that converged was relaxed down both sides, until saddles, or NEBs with no hump, joined the two ends, or a few rounds had run. The lowest hops found are given, with each sort of end in turn. Rates are from harmonic transition-state theory with quantum modes and no thermal expansion, times Skodje and Truhlar's tunnelling factor for a parabolic barrier. A prefactor is one saddle's rate divided by exp(−barrier/kT), so it includes the zero-point energy, which the barrier leaves out. Every method's rate has r²SCAN's prefactor, in which any other mode within 15 cm⁻¹ of zero counts as 15. The modes are the whole cell's, at the lower cutoff. Structures and charges are r²SCAN's. A way that was still unjoined after a few rounds of NEBs was dropped, unless those put it under every joined hop, in which case more were run. In, Ga and Zn count as bonded to O, F or N within 2.65, 2.35 and 2.5 Å, and to Cl within 0.35 more. Two anions are bonded within 2.1 Å, or 2.3 with Cl. A metal's count of O leaves out an added O₂. Its bond to O is broken or made if it passes that length by 0.15 Å on both sides.", "film's_making": "The film is modelled by 6 cubic, periodic and stoichiometric cells of 168 atoms, with no surface and no hydrogen of their own. A learned potential cooled each from a melt, at 10 K/ps from 1,900 to 700 K, at no pressure. 2 more of this film's cells were dropped for beginning to crystallise. r²SCAN relaxed the cells to zero pressure, though a cube keeps a shear stress of about 1 GPa, and aged them: it put a vacancy (neutral, and +2) or a proton at each O, or a hydride beside each metal atom, relaxed, undid that and relaxed again, and kept any form that was over 0.04 eV lower with no O–O or metal–metal bond. A wider search can still find lower ones. A sputtered or ALD film isn't made so, and its structure may differ.", "known_errors": "At 14 sites of seven such defects in two compositions, r²SCAN's search was repeated with about twice the starts and paths. Two, of F and Cl in an O's place, found lower starts and hadn't ended. Of the others' 14 lowest barriers, eight stayed within 0.05 eV, and six fell, by 3 to 23%, so a lower hop is often missed. Converged again in cells four times as large, in r²SCAN at the lower cutoff, 13 barriers moved by 0.06 eV (root mean square; 4% of their mean), and one of them by about 20%. Another, which moves 26 atoms, didn't converge there. At the same structures, 94 r²SCAN barriers, none of them O₂'s, differed in VASP by 0.05 eV (root mean square; 4% of their mean), and the oxide ion's by 9%. Against the RPA at the same structures, 131 barriers of F, Cl, N₂ and the oxide ion differed by 8% in r²SCAN, 4% in HSE06, 5% in DD-PBE0 and 14% in HISS (root mean squares, over their mean of 1.3 eV). These defects' prefactors weren't tested, and nor was the harmonic approximation.", "lab_check": "We know of no measured barrier or rate that is surely this defect's, so these values are unchecked.", "cell": {"atoms": "In32 Ga16 Zn24 O96", "side_Å": 12.93, "film's_density_g/cm³": 6.04}, "site": "cell 2, site 113, an O that was chosen at random, apart from its cell's others", "charges": [{"charge": "−1", "start": {"it_is": "a fluoride ion", "its_anions": [{"atom": "F", "its_metals_(and_how_many_O_each_has)": "In at 2.25 Å (5 O), In at 2.31 Å (5 O), In at 2.46 Å (5 O)", "Bader_charge_e": -0.81}]}, "search": "21 relaxations at neighbouring places, 27 NEBs and 20 saddles, some of which may be the same", "hops": [{"hop": "F moves to another place", "its_move_Å": 4.21, "its_metals": {"kept": "none", "lost": "In3", "gained": "GaZn"}, "saddles_on_the_way": 1, "film's_change": {"furthest_move": "F by 4.21 Å", "move_over_0.5_Å": "1 F and 1 O", "bonds_broken": "1 Ga–O", "bonds_made": "1 In–O"}, "saddle": {"its_unstable_mode_moves_most": "F", "its_anions": [{"atom": "F", "its_metals_(and_how_many_O_each_has)": "Zn at 1.95 Å (4 O), Ga at 2.00 Å (4 O), Ga at 2.27 Å (4 O)", "Bader_charge_e": -0.8}], "atoms_within_3.5_Å_of_the_moving_F_xyz": "F 0.00 0.00 0.00; Zn 1.89 0.50 -0.01; Ga -0.44 -0.47 1.89; Ga -0.49 0.55 -2.15; O -1.95 -0.25 -1.37; O 1.35 0.21 2.04; O 1.35 0.76 -1.92; O -0.83 -2.17 1.24; O -1.91 0.76 1.72; In -1.80 -2.43 -0.61; Ga 1.54 2.08 2.35", "imaginary_wavenumber_cm⁻¹": 110}, "end": {"it_is": "a fluoride ion", "its_anions": [{"atom": "F", "its_metals_(and_how_many_O_each_has)": "Ga at 1.94 Å (4 O), Zn at 2.08 Å (4 O)", "Bader_charge_e": -0.8}]}, "end_over_the_start_eV": {"r²SCAN": 0.31, "HSE06": 0.36, "DD-PBE0": 0.37, "HISS": 0.45, "HSE06, relaxed": 0.37}, "barrier_eV": {"r²SCAN": 1.33, "HSE06": 1.31, "DD-PBE0": 1.32, "HISS": 1.39, "HSE06, relaxed": 1.31}, "barrier's_range_across_methods": {"eV": 0.08, "percent_of_their_mean": 6}, "zero-point_change_eV": -0.01, "rates": {"100 °C": {"prefactor_THz": 12.0, "log10_of_the_rate_per_second": {"r²SCAN": -4.9, "HSE06": -4.6, "DD-PBE0": -4.7, "HISS": -5.7, "HSE06, relaxed": -4.6}, "range_in_decades": 1.1}, "250 °C": {"prefactor_THz": 12.0, "log10_of_the_rate_per_second": {"r²SCAN": 0.2, "HSE06": 0.5, "DD-PBE0": 0.4, "HISS": -0.3, "HSE06, relaxed": 0.5}, "range_in_decades": 0.8}, "400 °C": {"prefactor_THz": 12.0, "log10_of_the_rate_per_second": {"r²SCAN": 3.1, "HSE06": 3.3, "DD-PBE0": 3.2, "HISS": 2.6, "HSE06, relaxed": 3.3}, "range_in_decades": 0.6}}}, {"hop": "F moves to another place", "its_move_Å": 4.31, "its_metals": {"kept": "In", "lost": "In2", "gained": "InZn"}, "saddles_on_the_way": 1, "film's_change": {"furthest_move": "F by 4.31 Å", "move_over_0.5_Å": "1 F, 4 O and 1 In", "bonds_broken": "1 In–O, 1 Ga–O and 1 Zn–O"}, "saddle": {"its_unstable_mode_moves_most": "F", "its_anions": [{"atom": "F", "its_metals_(and_how_many_O_each_has)": "In at 2.07 Å (4 O), Zn at 2.25 Å (4 O)", "Bader_charge_e": -0.81}], "atoms_within_3.5_Å_of_the_moving_F_xyz": "F 0.00 0.00 0.00; In -1.96 -0.64 0.00; Zn 2.11 -0.45 0.63; O 2.04 1.41 0.13; O -1.69 -0.33 2.11; Zn 1.66 1.35 -1.72; O -1.33 -2.42 -0.84; O -1.93 -0.12 -2.21; O 2.17 -1.96 -0.54; Ga 1.15 2.42 1.35; O 1.31 -0.95 2.55; Ga -0.14 0.06 3.08; In 0.59 -2.78 -1.62; O 0.17 1.80 2.76; O 0.91 0.62 -3.26", "imaginary_wavenumber_cm⁻¹": 31}, "end": {"it_is": "a fluoride ion", "its_anions": [{"atom": "F", "its_metals_(and_how_many_O_each_has)": "Zn at 2.15 Å (4 O), In at 2.23 Å (4 O), In at 2.31 Å (5 O)", "Bader_charge_e": -0.8}]}, "end_over_the_start_eV": {"r²SCAN": 0.73, "HSE06": 0.76, "DD-PBE0": 0.75, "HISS": 0.7}, "barrier_eV": {"r²SCAN": 1.47, "HSE06": 1.46, "DD-PBE0": 1.45, "HISS": 1.43, "HSE06, relaxed": 1.43}, "barrier's_range_across_methods": {"eV": 0.04, "percent_of_their_mean": 3}, "zero-point_change_eV": 0.03, "rates": {"100 °C": {"prefactor_THz": 3.3, "log10_of_the_rate_per_second": {"r²SCAN": -7.3, "HSE06": -7.2, "DD-PBE0": -7.1, "HISS": -6.8, "HSE06, relaxed": -6.8}, "range_in_decades": 0.5}, "250 °C": {"prefactor_THz": 4.2, "log10_of_the_rate_per_second": {"r²SCAN": -1.5, "HSE06": -1.4, "DD-PBE0": -1.4, "HISS": -1.2, "HSE06, relaxed": -1.2}, "range_in_decades": 0.4}, "400 °C": {"prefactor_THz": 4.6, "log10_of_the_rate_per_second": {"r²SCAN": 1.7, "HSE06": 1.8, "DD-PBE0": 1.8, "HISS": 1.9, "HSE06, relaxed": 1.9}, "range_in_decades": 0.3}}, "notes": ["At the end, relaxing in HSE06 led to another structure, with a move of 0.7 Å, so that has no value."]}], "barriers_of_the_other_hops_that_were_found,_in_r²SCAN_at_the_lower_cutoff_eV": [2.2, 2.32, 2.39, 2.51]}], "note_on_the_runs": "A run of rough relaxations has up to four, with the time of all and the steps of the longest.", "run_times": ["rough r²SCAN relaxations of a search, in our DFT code, 6 runs (169 atoms): 160 to 2,301 s each on 4 vCPUs (AMD EPYC, Intel Xeon).", "rough r²SCAN bands, with their saddles and descents, in our DFT code, 27 runs (169 atoms): 613 to 7,084 s each on 4 vCPUs (AMD EPYC, Intel Xeon).", "r²SCAN saddle search and single point, in our DFT code, 2 runs (169 atoms): 1,040 to 1,175 s each on 8 vCPUs (Intel Xeon).", "single points in HSE06, DD-PBE0, HISS, with the search for lower states, in our DFT code, 4 runs (169 atoms): 40 to 101 s each on one H100.", "HSE06 saddle search and single point, in our DFT code, 2 runs (169 atoms): 30 to 70 s each on one H100.", "r²SCAN relaxation and single point, in our DFT code, 2 runs (169 atoms): 296 to 483 s each on 8 vCPUs (Intel Xeon).", "HSE06 relaxation and single point, in our DFT code, 2 runs (169 atoms): 26 to 42 s each on one H100.", "the whole cell's rough r²SCAN force constants, by finite differences, in our DFT code, 3 runs (169 atoms): 207 to 235 s each on one H100."]}